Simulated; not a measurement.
{"property": "how strain changes a point defect's energies", "host": "zinc-blende CdTe", "formula": "CdTe", "defect": "F on a site of Te paired with a vacancy of Cd", "symbol": "F_Te–v_Cd", "method": "Plane-wave PAW DFT, in a supercell of 256 sites with one k-point away from Γ, Gaussian smearing of 0.01 eV and no symmetry, at 0 K and without vibrations, dispersion or spin–orbit coupling. Each charge starts from its own lowest site, structure and spin, which a search of many sites, rebonded shapes and random moves had found in r²SCAN and HSE06, without strain and with an older build. Other low shapes or spins were tried again here, and any that came lower was taken. HSE06 relaxed the atoms to 0.005 eV/Å without strain, and to 0.01 at each strain of the series. DD-r²SCAN and r²SCAN each moved the atoms again, without strain. Each method has its own lattice and elastic constants, and its cutoff's middle is 510 eV in HSE06, 570 eV in DD-r²SCAN and 570 eV in r²SCAN. DD-r²SCAN is a dielectric-dependent global hybrid on r²SCAN, whose 13.3% of exact exchange is the inverse of r²SCAN's optical permittivity. Each relaxed cell was searched for lower electronic states. A strained one starts from the unstrained structure and magnetic order, so another form may come lower under strain. Dipoles come from the stress less the perfect supercell's, averaged over the defect's own symmetry. Charged formation energies have Kumagai and Oba's correction, with r²SCAN's static permittivity and its slope in the strain. Their dipoles take the band edge's own slope, in place of the program's estimated offset.", "known_error": "Against measurements, and as a share of their mean size, HSE06 missed the volumes of 12 dopants in Si, Ge, GaAs and diamond by 20% on average, the pressure shifts of 16 levels in Si, Ge, GaAs and InP by 19%, and the traceless dipoles of 6 defects in Si and diamond by 26%, with every clear sign right. Most of those levels' shifts are largely the band's own. No other host was checked, and so no oxide or nitride.", "definitions": "Strain and stress are positive in tension. The conventional cell's a lies along x and its b in the plane of x and y, and tensors are listed as xx, yy, zz, yz, xz and xy. The elastic dipole is minus the formation energy's slope in the strain, with the atoms' chemical potentials fixed. The relaxation volume is that energy's slope in the pressure, where 1 Å³ is 6.24 meV/GPa. It's the crystal's change of volume at a fixed number of sites. An atom's listed neighbours are only its nearest, and may leave out bonds that are over about a tenth longer. So these volumes and the series leave out the new site that a vacancy's atom may take elsewhere, which its formation volume and enthalpy would include. A charged defect's values depend on where its electrons go, and have the Fermi level tied to the valence band's top unless they name the conduction band. Where a strain splits either edge, dipoles and slopes take its mean, while the series takes the highest valence state and the lowest conduction one. Under biaxial strain the crystal is a film on the named plane with a free face, and under uniaxial stress a bar along the named direction with free sides, both by linear elasticity. Slopes are for the printed orientation under each equivalent plane or direction. The series takes at each sign the one that lowers the energy most, as if the defect could turn. Each charge is oriented and turned by itself, so the difference of two charges' printed slopes needn't be a level's.", "notes": [], "host_crystal": {"space_group": "F-43m", "a_b_c_Å": {"HSE06": [6.564, 6.564, 6.564], "DD-r²SCAN": [6.542, 6.542, 6.542], "r²SCAN": [6.557, 6.557, 6.557]}, "volume_per_atom_Å3": {"HSE06": 35.35, "DD-r²SCAN": 34.99, "r²SCAN": 35.25}, "bulk_modulus_GPa": {"HSE06": 40, "DD-r²SCAN": 42, "r²SCAN": 40}, "elastic_constants_in_HSE06_GPa": {"C11": 52, "C12": 33, "C44": 20}, "band_gap_eV": {"HSE06": 1.5, "DD-r²SCAN": 1.83, "r²SCAN": 1.17}, "gap_under_pressure_meV_per_GPa": {"HSE06": 86.0, "DD-r²SCAN": 83.1, "r²SCAN": 79.6}, "dipole_to_add_per_unit_charge_for_the_conduction_band_in_HSE06_eV": [3.4, 3.4, 3.4, 0.0, 0.0, 0.0]}, "states": [{"charge": 1, "net_spin_μB": 0, "structure_in_HSE06": {"point_group_within_0.04_Å": "m", "in_words": "One F has 2 Cd at 2.20 Å, and lies 1.07 Å from a site of Te, which in the perfect crystal has 4 neighbours at a mean 2.84 Å. A site of Cd, which in the perfect crystal has 4 neighbours at a mean 2.84 Å, is empty, with 2 Te at 2.21 Å, 1 Te at 2.58 Å and 1 F at 3.63 Å from its middle. The host's other largest moves are Te by 0.94 Å, Te by 0.93 Å, Cd by 0.60 Å and Cd by 0.60 Å.", "nearest_atoms_Å": ["F -0.85 -1.36 -0.85", "Cd 0.70 -2.11 -2.21", "Cd -2.21 -2.11 0.70", "Te -0.14 3.07 1.82", "Te 1.82 3.07 -0.15", "Te 2.33 -0.16 2.33", "Cd -2.77 1.71 -2.77", "Cd -2.72 0.92 4.43"]}, "Bader_charges_and_volumes_in_HSE06": "F -0.79 e and 20.3 Å³; the perfect host's Cd +0.63 e and 24.9 Å³; the perfect host's Te -0.63 e and 45.7 Å³", "elastic_dipole_eV": {"HSE06": [-2.0, 2.9, -2.0, -0.4, 3.7, -0.4], "DD-r²SCAN": [-3.1, 1.9, -3.1, -0.5, 4.0, -0.5], "r²SCAN": [-3.4, 1.4, -3.4, -0.5, 3.9, -0.5]}, "relaxation_volume_Å3": {"HSE06": -1.6, "DD-r²SCAN": -5.5, "r²SCAN": -7.1}, "relaxation_volume_with_the_Fermi_level_at_the_conduction_band_Å3": {"HSE06": 12.2, "DD-r²SCAN": 7.8, "r²SCAN": 5.6}, "slopes_of_the_formation_energy": {"meV_per_%_of_biaxial_strain": {"(0 0 1), (1 0 0)": {"HSE06": -35, "DD-r²SCAN": -29, "r²SCAN": -26}, "(0 1 0)": {"HSE06": 78, "DD-r²SCAN": 87, "r²SCAN": 87}}, "meV_per_%_of_strain_under_uniaxial_stress": {"[1 1 0], [0 1 1]": {"HSE06": -13, "DD-r²SCAN": -10, "r²SCAN": -8}, "[1 -1 0], [0 1 -1]": {"HSE06": -22, "DD-r²SCAN": -19, "r²SCAN": -17}, "[1 0 -1]": {"HSE06": 76, "DD-r²SCAN": 83, "r²SCAN": 82}, "[1 0 1]": {"HSE06": 1, "DD-r²SCAN": 4, "r²SCAN": 5}}}}, {"charge": -1, "net_spin_μB": 0, "structure_in_HSE06": {"point_group_within_0.04_Å": "m", "in_words": "One F has 2 Cd at 2.20 to 2.21 Å, and lies 1.07 Å from a site of Te, which in the perfect crystal has 4 neighbours at a mean 2.84 Å. A site of Cd, which in the perfect crystal has 4 neighbours at a mean 2.84 Å, is empty, with 3 Te at 2.56 Å and 1 F at 3.65 Å from its middle. The host's other largest moves are Cd by 0.61 Å.", "nearest_atoms_Å": ["F 1.35 -0.86 0.86", "Cd 2.02 -2.24 -0.73", "Cd 2.02 0.73 2.23", "Te -2.84 -0.60 -2.33", "Te -2.84 2.33 0.60", "Te 0.13 2.34 -2.34", "Cd -1.74 -2.75 2.75"]}, "Bader_charges_and_volumes_in_HSE06": "F -0.80 e and 20.5 Å³", "elastic_dipole_eV": {"HSE06": [-5.4, -7.3, -7.3, -2.3, -0.1, 0.1], "DD-r²SCAN": [-6.3, -8.2, -8.2, -2.2, -0.1, 0.1], "r²SCAN": [-6.5, -8.3, -8.3, -2.1, -0.1, 0.1]}, "relaxation_volume_Å3": {"HSE06": -27.2, "DD-r²SCAN": -29.2, "r²SCAN": -30.7}, "relaxation_volume_with_the_Fermi_level_at_the_conduction_band_Å3": {"HSE06": -40.9, "DD-r²SCAN": -42.5, "r²SCAN": -43.4}, "slopes_of_the_formation_energy": {"meV_per_%_of_biaxial_strain": {"(0 0 1), (0 1 0)": {"HSE06": 33, "DD-r²SCAN": 36, "r²SCAN": 36}, "(1 0 0)": {"HSE06": 76, "DD-r²SCAN": 80, "r²SCAN": 79}}, "meV_per_%_of_strain_under_uniaxial_stress": {"[1 1 0], [1 0 -1], [0 1 -1]": {"HSE06": 15, "DD-r²SCAN": 17, "r²SCAN": 18}, "[1 -1 0], [1 0 1]": {"HSE06": 17, "DD-r²SCAN": 19, "r²SCAN": 19}, "[0 1 1]": {"HSE06": 61, "DD-r²SCAN": 62, "r²SCAN": 61}}}}], "levels": [{"transition": "(+1/-1)", "above_the_valence_band_eV": {"HSE06": 0.35, "DD-r²SCAN": 0.35, "r²SCAN": 0.03}, "growth_of_its_distance_from_the_valence_band_meV_per_GPa": {"HSE06": -80, "DD-r²SCAN": -74, "r²SCAN": -73}, "growth_of_its_distance_from_the_conduction_band_meV_per_GPa": {"HSE06": 166, "DD-r²SCAN": 157, "r²SCAN": 153}}], "agreement_of_the_methods": "Each of the defect's volumes and slopes has 3 methods. Of the 16 that aren't close to zero, they agree on every sign, and their range is a median 11% of the largest size. They agree on the order of the charges' volumes.", "series_in_HSE06": {"hydrostatic_pressure": {"volume_change_%": [-1.5, 0.0, 1.5], "pressure_GPa": [0.61, 0.0, -0.57], "band_gap_eV": [1.553, 1.501, 1.45], "charge_+1": {"change_in_formation_energy_meV": [-19, 0, -8], "the_same_at_the_conduction_band_meV": [32, 0, -59], "mean_distance_from_F_to_its_2_nearest_Cd_Å": [2.192, 2.196, 2.2], "mean_distance_from_an_empty_site_of_Cd_to_its_neighbours_Å": [2.603, 2.657, 2.712]}, "charge_-1": {"change_in_formation_energy_meV": [-116, 0, 88], "mean_distance_from_F_to_its_2_nearest_Cd_Å": [2.201, 2.204, 2.208], "mean_distance_from_an_empty_site_of_Cd_to_its_neighbours_Å": [2.77, 2.828, 2.888]}, "(+1/-1)_above_the_valence_band_eV": [0.298, 0.346, 0.394]}, "biaxial_strain_on_(0 0 1)_unless_another_is_named": {"strain_%": [-2.0, -1.0, 0.0, 1.0, 2.0], "stress_GPa": [-0.88, -0.43, 0.0, 0.41, 0.79], "volume_change_per_unit_strain": 0.7, "band_gap_eV": [1.487, 1.497, 1.501, 1.428, 1.357], "rise_of_the_valence_top_beyond_its_mean_slope_meV": [56, 27, 0, 48, 92], "what_spin–orbit_coupling_would_add_to_that_rise_meV": [2, 1, 0, -23, -42], "charge_+1": {"plane": ["(0 1 0)", "(0 1 0)", null, "(0 0 1)", "(0 0 1)"], "change_in_formation_energy_meV": [-138, -60, 0, 6, -8], "the_same_at_the_conduction_band_meV": [-152, -64, 0, -68, -152], "mean_distance_from_F_to_its_2_nearest_Cd_Å": [2.184, 2.191, 2.196, 2.196, 2.197], "mean_distance_from_an_empty_site_of_Cd_to_its_neighbours_Å": [2.654, 2.654, 2.657, 2.698, 2.733]}, "charge_-1": {"plane": ["(1 0 0)", "(1 0 0)", null, "(0 0 1)", "(0 0 1)"], "change_in_formation_energy_meV": [-237, -110, 0, -22, -53], "mean_distance_from_F_to_its_2_nearest_Cd_Å": [2.192, 2.198, 2.204, 2.204, 2.205], "mean_distance_from_an_empty_site_of_Cd_to_its_neighbours_Å": [2.79, 2.807, 2.828, 2.861, 2.893]}, "(+1/-1)_above_the_valence_band_eV": [0.297, 0.321, 0.346, 0.332, 0.324]}, "uniaxial_stress_along_[1 1 0]_unless_another_is_named": {"strain_%": [-1.0, 0.0, 1.0], "stress_GPa": [-0.42, 0.0, 0.41], "volume_change_per_unit_strain": 0.35, "band_gap_eV": [1.472, 1.501, 1.465], "rise_of_the_valence_top_beyond_its_mean_slope_meV": [40, 0, 24], "what_spin–orbit_coupling_would_add_to_that_rise_meV": [-18, 0, -5], "charge_+1": {"direction": ["[1 0 -1]", null, "[1 -1 0]"], "change_in_formation_energy_meV": [-41, 0, -4], "the_same_at_the_conduction_band_meV": [-70, 0, -40], "mean_distance_from_F_to_its_2_nearest_Cd_Å": [2.191, 2.196, 2.196], "mean_distance_from_an_empty_site_of_Cd_to_its_neighbours_Å": [2.665, 2.657, 2.673]}, "charge_-1": {"direction": ["[0 1 1]", null, "[0 1 -1]"], "change_in_formation_energy_meV": [-103, 0, -13], "mean_distance_from_F_to_its_2_nearest_Cd_Å": [2.199, 2.204, 2.205], "mean_distance_from_an_empty_site_of_Cd_to_its_neighbours_Å": [2.819, 2.828, 2.839]}, "(+1/-1)_above_the_valence_band_eV": [0.315, 0.346, 0.342]}}, "run_times": ["r²SCAN relaxation and search for lower states of the perfect supercell, in the DFT code (256 atoms): 602 s on 32 vCPUs (AMD EPYC).", "r²SCAN relaxation, in the DFT code, 2 runs (255 atoms): 514 to 656 s each on 32 vCPUs (AMD EPYC 9755).", "HSE06 relaxation and search for lower states of the perfect supercell, in the DFT code (256 atoms): 231 s on one H200.", "HSE06 relaxation and search for lower states, in the DFT code, 2 runs (255 atoms): 275 to 290 s each on one H100.", "HSE06 relaxations and searches for lower states under strain of the perfect supercell, in the DFT code, 5 runs (256 atoms): 427 to 849 s each on one H200.", "HSE06 relaxations and searches for lower states under strain, in the DFT code, 2 runs (255 atoms): 2,120 to 2,139 s each on one H100.", "HSE06 relaxations and searches for lower states under strain of the perfect supercell, in the DFT code, 3 runs (256 atoms): 517 to 987 s each on one H100.", "DD-r²SCAN relaxation and search for lower states of the perfect supercell, in the DFT code (256 atoms): 334 s on one H200.", "DD-r²SCAN relaxation and search for lower states, in the DFT code, 2 runs (255 atoms): 400 to 411 s each on one H100.", "r²SCAN relaxation and search for lower states, in the DFT code, 2 runs (255 atoms): 1,388 to 1,397 s each on 32 vCPUs (AMD EPYC 9755)."]}